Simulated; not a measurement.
{"formula": "Ca10(AsO4)6S", "space_group": "P-3", "property": "band gap", "method": {"name": "HSE06, without phonons or spin–orbit coupling, but for the values that name the coupling", "program": "dft", "known_error": "In our tests on crystals other than halides to which it gave 4 to 6 eV, HSE06 missed 14 measured band gaps by 0.4 eV on average, nearly always too narrow, and 28 edges of absorption by as much, either way."}, "structure": {"cell": {"a": 9.72, "c": 6.968}, "sites": [["Ca", "2d", "1/3", "2/3", 0.0007], ["Ca", "2d", "1/3", "2/3", 0.5165], ["Ca", "6g", 0.017, 0.2576, 0.7466], ["As", "6g", 0.0246, 0.3986, 0.2511], ["O", "6g", 0.0695, 0.2911, 0.4031], ["O", "6g", 0.1019, 0.3989, 0.0352], ["O", "6g", 0.1154, 0.5936, 0.3126], ["O", "6g", 0.1751, 0.689, 0.7493], ["S", "1a", 0, 0, 0]], "relaxed_in": "r²SCAN", "starting_structure": "a guess, made by putting other elements into another crystal's structure, and relaxing or resizing it with learned potentials"}, "values": {"band_gap_eV": 4.44, "gap_type": "indirect, but nearly direct", "valence_top_at": "A", "conduction_bottom_at": "Γ", "least_direct_gap_eV": 4.45, "least_direct_gap_at": "Γ", "band_gap_with_spin_orbit_eV": 4.42}, "ground_state": {"method": "r²SCAN", "program": "dft", "energy_above_hull_meV_per_atom": 0, "band_gap_eV": 3.62, "magnetic_order": "none"}, "notes_on_the_results": {"notes": ["The gap with spin–orbit coupling is HSE06's, less the 0.02 eV that the coupling takes from the gap in r²SCAN on this structure."]}, "run_times": {"this_property": ["HSE06 single point with band energies (41 atoms, 9 k-points, bands at 3 k-points): 25 s on 16 vCPUs (AMD EPYC).", "r²SCAN+SOC single point with band energies (41 atoms, 24 k-points, with a search for the band edges over many further k-points): 51 s on 16 vCPUs (AMD EPYC).", "Together these used 20 vCPU-minutes.", "Of these, the runs added for a study of the band edges with spin–orbit coupling (methods run: r²SCAN+SOC) used 14 vCPU-minutes.", "A calculation may also rest on runs that weren't added for it."]}}